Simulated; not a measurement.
{"material": "Pm-3m ScRh₃(100) on Fm-3m NdN(100)", "family": "metals on semiconductors and insulators", "design": {"substrate": "NdN", "film": "ScRh3", "fit": 1}, "method": "One abrupt interface between two stoichiometric slabs in vacuum, at 0 K, with the film strained to the substrate. Indices are on the axes of each space group's standard setting. Each crystal was relaxed beforehand in r²SCAN+rVV10 in VASP. The learned potential PET-MAD ranked its faces and endings, and with D3 chose the arrangement, and but for magnetic metals and some other magnets set the film's thinning and inner displacements and each slab's far face, which DFT holds as they are. r²SCAN+rVV10 in our DFT code (PAW, 480 eV, dipole correction) relaxed up to 6 Å on each side of the interface, and the same atoms of each slab alone, for up to three pairs of endings. The values are those of the pair with the highest work of separation less the cost of its two cuts, which is the potential's less what the bare slabs gain in DFT. Band edges are those of the unstrained bulk crystals in HSE06, plus any spin–orbit shift from r²SCAN in VASP, lined up by the atoms' potentials in each slab's middle, and followed to the interface along any field there.", "check_against_measurements": {"summary": "The barriers were compared with published measurements on 249 pairs, whatever face was measured and with a pair's two barriers related by its measured gap, and were 0.45 eV off for electrons and 0.53 for holes (root mean square), with the largest misses on wide gaps. Their differences between two substrates under one metal beat predicting none, though for electrons only narrowly without the gaps of over 5 eV, but those between two metals on one substrate didn't: they were 0.44 eV off against 0.38, though 70% of those measured at 0.2 eV or more had the right sign. The works were compared with those of 62 pairs, mostly from liquid drops on ceramics or glass and then raised by 28% (the median by which the solid metals' calculated surface energies exceed their liquids' measured surface tensions), and were 0.76 J/m² too high on average, most of all on nitrides, SiC and diamond, and their differences were worse than predicting none (1.04 against 0.54 J/m²). The dipole is unchecked. Where two metals' barriers were calculated to differ by 0.65 eV or more, the measured difference was typically a third of that, so a ranking of metals is the calculation's, and may not hold in real contacts. The 25 electron barriers that were calculated at 0.6 eV or less, with 1.5 eV or more for holes, were 0.5 eV too low on average. About a fifth of the library was added after this comparison: most of its magnets, ordered alloys and semimetals, every crystal of over 24 atoms, and those with Pr, Nd or a noble gas. Eleven electron barriers with those metals, seven of them Cr's, were then 0.77 eV off, or 0.43 without Cr on BN, which was 2.2 eV too low. Three more were stopped unfinished.", "properties": {"electron barrier": {"bar": "missed, with an error in a change of substrate of 0.63 eV, against a bar of 0.40 and 1.31 for predicting no change", "least_change_taken_as_resolved": "0.65 eV"}, "hole barrier": {"bar": "missed, with an error in a change of substrate of 0.80 eV, against a bar of 0.40 and 1.71 for predicting no change", "least_change_taken_as_resolved": "0.8 eV"}}, "failed": {"a barrier's change between two metals on one substrate": "an error of 0.44 eV, against a bar of 0.40 and 0.38 for predicting no change", "work of separation": "an error in a change of 1.04 J/m², against a bar of 0.45 and 0.54 for predicting no change"}}, "known_limit": "Against measurements of liquid metals on crystals with a gap, this method's works of separation did worse than predicting no change. They are those of ideal, clean faces, and can be many times the measured ones, above all on diamond, SiC and nitrides.", "warnings": ["The 4f electrons of Nd are held in the core, as for a trivalent atom, by pslibrary's PAW files with an added f projector that was set by agreement with VASP.", "In real NdN, 4f levels can lie inside this gap, which may then be narrower, and neither code has them.", "Nothing tests how far the two crystals would react in time, or whether this interface could be grown. Other faces, endings or oxygen contents can give very different values."], "caution": "Some of these results are doubtful; see the notes after them.", "substrate": {"formula": "NdN", "space_group": "Fm-3m", "lattice_lengths_A": [5.144, 5.144, 5.144], "face": "(100)", "cells_in_the_ending": 1, "outer_planes_before_relaxing": "NdN, NdN at 2.6 Å", "on_the_relaxed_bare_face": "each element's outermost atom lies at a depth of 0.0 Å for Nd and 0.1 Å for N", "hse06_gap_eV": 0.5, "r2scan_rvv10_gap_without_spin_orbit_coupling_eV": 0.09, "spin_orbit_coupling_included": true, "bare_ionisation_energy_eV": 3.58, "bare_electron_affinity_eV": 3.09}, "film": {"formula": "ScRh3", "space_group": "Pm-3m", "lattice_lengths_A": [3.891, 3.891, 3.891], "face": "(100)", "cells_in_the_ending": 1, "outer_planes_before_relaxing": "Rh₂, ScRh at 1.9 Å", "on_the_relaxed_bare_face": "each element's outermost atom lies at a depth of 0.0 Å for Rh and 1.7 Å for Sc", "note": "The lattice lengths are the unstrained crystal's, and the bare levels the strained film's.", "bare_work_function_eV": 4.92}, "fit": "4 cells of ScRh₃(100) on 5 of NdN(100), with [001] along [01-3], in 66.2 Å² and 138 atoms; the film is strained by +4.5% and +4.5% in the plane and −5.3% along its normal", "values": {"electron_barrier_eV": -0.14, "hole_barrier_eV": 0.63, "work_of_separation_J_per_m2": 2.39, "shortest_distance_across_A": 2.09, "interface_dipole_eV": 1.97}, "standard_errors": {"electron_barrier_eV": 0.2, "hole_barrier_eV": 0.2, "interface_dipole_eV": 0.2}, "definitions": {"electron_barrier_eV": "The substrate's conduction edge less the Fermi level.", "hole_barrier_eV": "The Fermi level less the substrate's valence edge.", "work_of_separation_J_per_m2": "The energy to part the interface into two relaxed slabs, with the film still strained.", "shortest_distance_across_A": "The shortest distance between an atom of the substrate and one of the film.", "interface_dipole_eV": "How far joining raises the film's levels against the substrate's, from where a common vacuum level puts them.", "standard_errors": "Rough allowances for tied endings, a field in a slab, charge in r²SCAN's bands or a semimetal's gap on the k-mesh. They aren't statistical, and leave out the method's own error."}, "search": ["the learned potential PET-MAD, with D3's dispersion, relaxed 32 placings of 2 pairs of endings, and has a work of separation of 2.34 J/m² for this one", "NdN ends, before relaxing and in one cell of its face, in NdN, NdN at 2.6 Å", "ScRh₃ ends, before relaxing and in one cell of its face, in Rh₂, ScRh at 1.9 Å", "the potential has no spin, and was given La in place of Nd"], "other_endings": ["in the same DFT with ScRh₃ ending in ScRh, Rh₂ at 1.9 Å, which ranks 0.48 J/m² behind: electron barrier −0.40 eV, hole barrier 0.89 eV, dipole +1.64 eV and work of separation 1.91 J/m², with a bare work function of 4.33 eV for ScRh₃ and Rh–N nearest across (its joined cell's furthest atom, of Rh, moved 0.76 Å; less sure, for charge in r²SCAN's own bands and a negative barrier)"], "bonding": "shortest distance across 2.09 Å (Rh–N, the film's atom first); contacts within 1.17 times their covalent radii and 0.7 Å of both atoms' shortest: Rh–N 6.0 per nm² at 2.09 Å, Rh–Nd 7.6 per nm² at 2.82–3.54 Å", "structure": {"cell_A": [[3.638, 7.275, 0.0], [-7.275, 3.638, 0.0], [0.0, 0.0, 46.08]], "symbols": "Nd N Nd N Nd N Nd N Nd N Nd N Nd N Nd N Nd N Nd N Nd N Nd N Nd N Nd N Nd N Nd N Nd N Nd N Nd N Nd N Nd N Nd N Nd N Nd N Nd N Nd N Nd N Nd N Nd N Nd N Nd N Nd N Nd N Nd N Nd N Nd N Nd N Nd N Nd N Nd N Nd N Nd N Nd N Nd N Nd N Sc Rh Rh Rh Sc Rh Rh Rh Sc Rh Rh Rh Sc Rh Rh Rh Sc Rh Rh Rh Sc Rh Rh Rh Sc Rh Rh Rh Sc Rh Rh Rh Sc Rh Rh Rh Sc Rh Rh Rh Sc Rh Rh Rh Sc Rh Rh Rh", "substrate_atoms": 90, "positions_from_the_learned_potential_A": [[-3.64, 3.64, 6.93], [-1.82, 5.45, 7.04], [-1.82, 5.46, 9.52], [-3.64, 3.64, 9.42], [-3.64, 3.64, 12.18], [-1.82, 5.46, 12.18], [-1.82, 5.46, 14.76], [-3.64, 3.64, 14.76], [-3.64, 3.64, 17.33], [-1.82, 5.46, 17.33], [-1.82, 5.46, 19.9], [-3.64, 3.64, 19.9], [-3.64, 3.64, 22.47], [-1.82, 5.46, 22.47], [-1.83, 5.43, 25.15], [-3.62, 3.65, 25.09], [-3.65, 3.55, 27.72], [-1.86, 5.38, 27.67], [-3.64, 7.28, 6.93], [-1.82, 9.09, 7.04], [-1.82, 9.09, 9.52], [-3.64, 7.28, 9.42], [-3.64, 7.28, 12.18], [-1.82, 9.09, 12.18], [-1.82, 9.09, 14.76], [-3.64, 7.28, 14.76], [-3.64, 7.28, 17.33], [-1.82, 9.09, 17.33], [-1.82, 9.09, 19.9], [-3.64, 7.28, 19.9], [-3.64, 7.28, 22.47], [-1.82, 9.09, 22.47], [-1.82, 9.09, 25.04], [-3.65, 7.26, 25.09], [-3.62, 7.36, 27.72], [-1.82, 9.09, 27.41], [-7.27, 3.64, 6.93], [-5.46, 5.45, 7.04], [-5.46, 5.46, 9.52], [-0.0, 0.0, 9.42], [0.0, 0.0, 12.18], [-5.46, 5.46, 12.18], [-5.46, 5.46, 14.76], [-7.28, 3.64, 14.76], [-7.28, 3.64, 17.33], [-5.46, 5.46, 17.33], [-5.46, 5.46, 19.9], [0.0, 0.0, 19.9], [-7.28, 3.64, 22.47], [-5.46, 5.46, 22.47], [-5.45, 5.48, 25.15], [-0.01, 0.01, 25.09], [-7.19, 3.62, 27.71], [-5.41, 5.54, 27.67], [0.0, 3.64, 6.93], [1.82, 5.45, 7.04], [1.82, 5.46, 9.52], [-0.0, 3.64, 9.42], [0.0, 3.64, 12.18], [1.82, 5.46, 12.18], [1.82, 5.46, 14.76], [0.0, 3.64, 14.76], [0.0, 3.64, 17.33], [1.82, 5.46, 17.33], [1.82, 5.46, 19.9], [0.0, 3.64, 19.9], [0.0, 3.64, 22.47], [1.82, 5.46, 22.47], [1.8, 5.47, 25.15], [0.0, 3.64, 25.1], [-0.0, 3.64, 27.8], [1.74, 5.5, 27.67], [0.0, 7.28, 6.93], [-1.82, 1.81, 7.04], [-1.82, 1.82, 9.52], [-0.0, 7.28, 9.42], [0.0, 7.28, 12.18], [-1.82, 1.82, 12.18], [-1.82, 1.82, 14.76], [0.0, 7.28, 14.76], [0.0, 7.28, 17.33], [-1.82, 1.82, 17.33], [-1.82, 1.82, 19.9], [0.0, 7.28, 19.9], [0.0, 7.28, 22.47], [-1.82, 1.82, 22.47], [-1.8, 1.81, 25.15], [0.01, 7.26, 25.09], [-0.09, 7.29, 27.72], [-1.74, 1.77, 27.67], [-2.73, 2.74, 39.15], [-0.0, 3.65, 39.09], [-1.82, 4.55, 37.37], [-0.92, 1.83, 37.37], [-2.74, 2.74, 35.5], [-0.01, 3.64, 35.53], [-1.79, 4.55, 33.7], [-0.91, 1.86, 33.7], [-2.55, 2.83, 31.82], [0.0, 3.65, 31.49], [-2.02, 4.95, 29.72], [-1.31, 1.63, 29.72], [-0.92, 6.38, 39.15], [1.82, 7.28, 39.09], [-0.0, 8.19, 37.37], [0.9, 5.46, 37.37], [-0.92, 6.37, 35.5], [1.81, 7.28, 35.53], [0.06, 8.16, 33.65], [0.9, 5.43, 33.7], [-0.81, 6.19, 31.82], [1.82, 7.28, 31.82], [-0.13, 8.25, 30.34], [1.31, 5.64, 29.73], [-6.37, 4.56, 39.15], [-3.64, 5.46, 39.09], [-5.46, 6.37, 37.37], [-4.55, 3.65, 37.37], [-6.37, 4.56, 35.5], [-3.64, 5.46, 35.53], [-5.5, 6.38, 33.7], [-4.53, 3.72, 33.65], [-6.47, 4.74, 31.81], [-3.64, 5.46, 31.83], [-5.26, 5.98, 29.73], [-4.61, 3.52, 30.33], [-4.55, 8.19, 39.15], [-1.82, 9.1, 39.09], [-3.64, 10.01, 37.37], [-2.73, 7.28, 37.37], [-4.56, 8.19, 35.5], [-1.82, 9.1, 35.53], [-3.71, 10.05, 33.65], [-2.76, 7.21, 33.65], [-4.73, 8.1, 31.83], [-1.83, 9.1, 32.15], [-3.52, 9.95, 30.34], [-2.67, 7.41, 30.34]], "relaxed_positions_A": [[-3.64, 3.64, 6.93], [-1.82, 5.45, 7.04], [-1.82, 5.46, 9.52], [-3.64, 3.64, 9.42], [-3.64, 3.64, 12.18], [-1.82, 5.46, 12.18], [-1.82, 5.46, 14.76], [-3.64, 3.64, 14.76], [-3.64, 3.64, 17.33], [-1.82, 5.46, 17.33], [-1.82, 5.46, 19.9], [-3.64, 3.64, 19.9], [-3.64, 3.64, 22.47], [-1.82, 5.46, 22.47], [-1.83, 5.44, 25.04], [-3.64, 3.64, 25.04], [-3.63, 3.56, 27.56], [-1.84, 5.4, 27.53], [-3.64, 7.28, 6.93], [-1.82, 9.09, 7.04], [-1.82, 9.09, 9.52], [-3.64, 7.28, 9.42], [-3.64, 7.28, 12.18], [-1.82, 9.09, 12.18], [-1.82, 9.09, 14.76], [-3.64, 7.28, 14.76], [-3.64, 7.28, 17.33], [-1.82, 9.09, 17.33], [-1.82, 9.09, 19.9], [-3.64, 7.28, 19.9], [-3.64, 7.28, 22.47], [-1.82, 9.09, 22.47], [-1.82, 9.09, 24.99], [-3.64, 7.27, 25.04], [-3.65, 7.36, 27.56], [-1.82, 9.09, 27.36], [-7.27, 3.64, 6.93], [-5.46, 5.45, 7.04], [-5.46, 5.46, 9.52], [-0.0, 0.0, 9.42], [0.0, 0.0, 12.18], [-5.46, 5.46, 12.18], [-5.46, 5.46, 14.76], [-7.28, 3.64, 14.76], [-7.28, 3.64, 17.33], [-5.46, 5.46, 17.33], [-5.46, 5.46, 19.9], [0.0, 0.0, 19.9], [-7.28, 3.64, 22.47], [-5.46, 5.46, 22.47], [-5.44, 5.47, 25.04], [-0.0, 0.0, 25.04], [-7.2, 3.65, 27.57], [-5.43, 5.52, 27.53], [0.0, 3.64, 6.93], [1.82, 5.45, 7.04], [1.82, 5.46, 9.52], [-0.0, 3.64, 9.42], [0.0, 3.64, 12.18], [1.82, 5.46, 12.18], [1.82, 5.46, 14.76], [0.0, 3.64, 14.76], [0.0, 3.64, 17.33], [1.82, 5.46, 17.33], [1.82, 5.46, 19.9], [0.0, 3.64, 19.9], [0.0, 3.64, 22.47], [1.82, 5.46, 22.47], [1.8, 5.47, 25.04], [-0.0, 3.64, 25.04], [-0.0, 3.64, 27.61], [1.76, 5.48, 27.53], [0.0, 7.28, 6.93], [-1.82, 1.81, 7.04], [-1.82, 1.82, 9.52], [-0.0, 7.28, 9.42], [0.0, 7.28, 12.18], [-1.82, 1.82, 12.18], [-1.82, 1.82, 14.76], [0.0, 7.28, 14.76], [0.0, 7.28, 17.33], [-1.82, 1.82, 17.33], [-1.82, 1.82, 19.9], [0.0, 7.28, 19.9], [0.0, 7.28, 22.47], [-1.82, 1.82, 22.47], [-1.8, 1.81, 25.04], [0.0, 7.27, 25.04], [-0.08, 7.27, 27.56], [-1.76, 1.79, 27.53], [-2.73, 2.73, 38.96], [0.0, 3.64, 38.91], [-1.82, 4.55, 37.18], [-0.91, 1.82, 37.18], [-2.73, 2.73, 35.31], [-0.0, 3.64, 35.34], [-1.78, 4.55, 33.53], [-0.91, 1.86, 33.53], [-2.54, 2.86, 31.64], [-0.0, 3.64, 31.15], [-1.98, 4.96, 29.57], [-1.32, 1.66, 29.57], [-0.91, 6.37, 38.96], [1.82, 7.28, 38.91], [-0.0, 8.19, 37.18], [0.91, 5.46, 37.18], [-0.91, 6.37, 35.31], [1.82, 7.28, 35.34], [0.09, 8.15, 33.46], [0.9, 5.42, 33.53], [-0.79, 6.18, 31.64], [1.82, 7.28, 31.63], [-0.13, 8.3, 30.19], [1.32, 5.62, 29.57], [-6.37, 4.55, 38.96], [-3.63, 5.46, 38.91], [-5.46, 6.37, 37.18], [-4.55, 3.64, 37.18], [-6.37, 4.55, 35.31], [-3.64, 5.46, 35.34], [-5.5, 6.37, 33.53], [-4.51, 3.74, 33.46], [-6.49, 4.74, 31.64], [-3.64, 5.46, 31.63], [-5.3, 5.96, 29.57], [-4.66, 3.51, 30.19], [-4.55, 8.19, 38.96], [-1.82, 9.1, 38.91], [-3.64, 10.01, 37.18], [-2.73, 7.28, 37.18], [-4.55, 8.19, 35.31], [-1.82, 9.1, 35.34], [-3.73, 10.04, 33.46], [-2.76, 7.19, 33.46], [-4.73, 8.06, 31.64], [-1.82, 9.1, 32.08], [-3.51, 9.9, 30.19], [-2.62, 7.41, 30.19]], "largest_force_eV_per_A": 0.061}, "notes_on_the_results": {"warnings": ["The Fermi level has reached r²SCAN's own conduction band, whose carriers hold it back, so the barriers are less sure. The edges are read just behind the relaxed atoms.", "A negative barrier's size isn't reliable, since the edges were corrected after the charge had settled, and the k-mesh misses the band's extremum. It means that there is little or no barrier, and that the other is about the gap."]}, "run_times": ["structure search with the learned potential PET-MAD and D3 (138 atoms): 217 s on 16 vCPUs (AMD EPYC).", "r²SCAN+rVV10 potentials and edges of a bulk crystal in our DFT code (2 atoms): 6 s on 16 vCPUs (Intel Xeon).", "HSE06 band edges of a bulk crystal in our DFT code (2 atoms): 11 s on 16 vCPUs (Intel Xeon).", "r²SCAN+rVV10 relaxation of a slab in our DFT code, 5 runs (48 to 138 atoms): 34 to 659 s each on 16 vCPUs (AMD EPYC, Intel Xeon).", "r²SCAN+rVV10 single point of a slab in our DFT code, 5 runs (48 to 138 atoms): 57 to 576 s each on 16 vCPUs (AMD EPYC)."]}